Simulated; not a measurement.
{"property": "local vibrational modes of a defect", "host": "3C-SiC", "formula": "SiC", "defect": "B on a site of Si paired with C on a site of Si", "symbol": "B_Si–C_Si", "charge": "0", "space_group_of_the_host": "F-43m", "series": ["Local modes of B on a site of Si paired with another defect, in 3C-SiC", "Local modes of B_Si–C_Si in 3C-SiC, by charge", "Local modes of B_Si–C_Si(0) across hosts"], "method": "Every value is calculated by DFT, and not measured, in the plane-wave PAW program VASP 6.6.1, and is in the meta-GGA r²SCAN unless it's under another method's name. The cell has 90 sites, on the lattice of r²SCAN in our DFT code, with one mean-value k-point, a cutoff of 500 eV and the PAW files B_GW, C_GW_new and Si. Each run began with a rough one in PBEsol. The form and spin that it starts from were the lowest at this charge in HSE06, in a search of many sites, shapes and spins in our DFT code, on an earlier build, in which this charge is stable for some Fermi levels. That leaves out states whose carrier spreads into the host's bands. Such a search misses a lower form in about 4% of cases. r²SCAN relaxed that start, and moved each light atom (C#2 and B#1) by ±0.02 Å along three axes. The other force constants began as the perfect supercell's in r²SCAN, with guessed springs for new bonds. Those that a local mode needs were then calculated, by further moves along it, until at least 95% of it lay along calculated moves. That analysis is by our own code. To compare methods, the screened hybrid HSE06 and the GGAs PBEsol and RPBE were each set to relax the defect in that cell, and to move it there along the highest of those modes, up to three (only the highest of a degenerate set), allowing for a small change in their shape. All keep that one lattice. Each method's own would change its values. There is no dispersion term, spin–orbit coupling, temperature or zero-point expansion of the lattice.", "lab_check": "For modes of heavier atoms, r²SCAN passed a check against 45 measured lines in semiconductors, with none in an oxide. It found no mode for one. Its harmonic values of the rest were 2.0% off on average and 9% at worst, and its changes between defects in one host were 8% off, with the right sign in 269 of the 270 that were over 3%. HSE06 was about 2% off, and PBEsol and RPBE 3 to 4% too low. Over both H and heavier atoms, 45 isotope shifts were 4.6% off. Most of the measured lines were read in abstracts, reviews and tables, and no mode in a gap of the host's bands was among them.", "known_error": "In 95 defects in oxides, nitrides and other crystals with wide gaps, a cell of about twice this size changed local modes by 0.5% on average and 2.6% at most, but for one that relaxed otherwise. A 2×2×2 k-mesh changed those of about 120 defects by 0.2% on average and 3% at most. Harder PAW files at 950 eV changed 115 defects' modes by 0.5% on average and 7% at most. Moving every atom changed three defects' by at most 0.2%. A mode near a band's edge can count as local in one cell and not in another, and one can be missed if it's weakly localised, above all in a gap, or if it lies mostly on a displaced neighbour. Under 1,000 cm⁻¹ HSE06's values, which come from its forces, are now and then rough. ", "definitions": "A local mode here lies outside the perfect crystal's phonon bands (over 1% above their top, or in a gap and 2.5% clear of them), and has at least 30% of its kinetic energy on the light atoms and their neighbours. The defect's other atoms may have modes of their own, which are given apart, and only where they were calculated and lie over 2% above the bands. The point group is that of the atoms within about 3 Å of the defect, to 0.05 Å. Modes that it makes degenerate are given as one, at their mean, since the cell's shape and its k-points can split them, and can lower the point group too. Wavenumbers are harmonic unless they're called anharmonic, and are for each element's commonest isotope. Whether a mode shows in infrared absorption or Raman scattering isn't calculated. A light atom's force constants and own wavenumbers are with every other atom held, along its three principal axes, and aren't lines of a spectrum. Its quartiles are those of the wavenumbers among which its kinetic energy along that axis is shared once all atoms move. Inside the host's bands these are rough, since they rest mostly on the perfect crystal's force constants, and are no sharp lines. A small v is a vacancy.", "structure_in_r²SCAN": {"shape": "One B lies 0.39 Å from a 4-fold site of Si, with 3 C at 1.65 Å. One C lies on a 4-fold site of Si, with 4 C at 1.58 to 1.69 Å. Those two atoms are 3.44 Å apart.", "point_group": "Cs", "atoms_Å": {"B#1": "0.000 0.000 0.000", "C#2": "2.430 -0.224 -2.425", "C#3": "1.591 -1.265 -1.586", "C#4": "1.206 0.792 0.794", "C#5": "-0.800 -1.201 0.798", "C#6": "-0.797 0.796 -1.205", "C#7": "3.384 0.749 -1.444", "C#8": "1.448 0.754 -3.379", "C#9": "3.411 -1.197 -3.407", "C#10": "-0.821 -3.436 -1.321", "C#11": "-0.878 -3.495 3.013"}, "largest_force_left_eV/Å": 0.006}, "electrons_in_r²SCAN": {"net_spin_μB": 1, "moments_in_the_atoms'_spheres_μB": {"C#3": 0.4}, "least_gap_within_one_spin_at_the_k_point_eV": 1.75, "energies_of_other_net_spins_above_it_unrelaxed_eV": {"3 μB": 2.73}}, "top_of_the_host's_phonon_bands_in_r²SCAN": "965 cm⁻¹, from the force constants of a perfect cell of 216 sites. Those lack the long-range field of the longest longitudinal optical waves, which may lie higher, or in a gap. Without that field a gap among the optical bands can also close, and a mode in it then isn't listed.", "local_modes": [{"r²SCAN_wavenumber_cm⁻¹": 715, "degeneracy": 1, "lies": "in the gap between the host's phonon bands, from 644 to 743 cm⁻¹", "motion": "It's mostly a motion of other atoms, with under a tenth of its kinetic energy on C#2 and B#1.", "shares_of_its_kinetic_energy": {"C#11": 0.11, "C#7": 0.09, "C#10": 0.08, "C#3": 0.07, "C#8": 0.06, "C#4": 0.06, "C#6": 0.04, "C#5": 0.03}, "moves_for_a_longest_of_1": {"B#1": "-0.29 -0.06 -0.11", "C#2": "-0.09 -0.07 -0.02", "C#3": "0.54 -0.05 0.61", "C#4": "-0.37 0.31 0.52", "C#5": "0.00 -0.10 -0.47", "C#6": "0.37 -0.42 -0.19", "C#7": "0.52 0.62 -0.44", "C#8": "-0.69 -0.25 0.20", "C#9": "-0.22 -0.15 -0.32", "C#10": "-0.62 -0.55 -0.27", "C#11": "-0.57 -0.74 0.36"}, "changes_of_bonds_with_those_moves": {"C#2–C#7": 0.5, "C#2–C#8": 0.13, "C#2–C#9": 0.14, "B#1–C#4": 0.42, "B#1–C#5": -0.28, "B#1–C#6": -0.43}, "by_method_cm⁻¹": {"r²SCAN": 715, "HSE06": 722, "PBEsol": 707, "RPBE": 712}, "methods'_range_as_%_of_their_mean": 2.0}, {"r²SCAN_wavenumber_cm⁻¹": 706, "degeneracy": 1, "lies": "in the gap between the host's phonon bands, from 644 to 743 cm⁻¹", "motion": "It's mostly a motion of other atoms, with under a tenth of its kinetic energy on C#2 and B#1.", "shares_of_its_kinetic_energy": {"C#5": 0.34, "C#6": 0.14, "C#8": 0.05, "B#1": 0.05, "C#7": 0.03, "C#4": 0.02}, "moves_for_a_longest_of_1": {"B#1": "0.09 0.26 -0.27", "C#2": "0.02 0.07 -0.05", "C#3": "0.03 -0.05 0.05", "C#4": "0.11 0.15 -0.16", "C#5": "-0.66 0.48 0.58", "C#6": "0.38 -0.34 -0.39", "C#7": "-0.17 -0.02 -0.23", "C#8": "0.36 -0.11 0.12", "C#9": "-0.09 0.02 0.08", "C#10": "0.16 0.05 0.09", "C#11": "0.06 -0.17 0.13"}, "changes_of_bonds_with_those_moves": {"C#2–C#3": 0.13, "C#2–C#7": -0.26, "C#2–C#8": -0.4, "C#2–C#9": -0.11, "B#1–C#5": 0.61, "B#1–C#6": -0.34}, "isotopes_in_r²SCAN": [{"change": "¹⁰B in place of ¹¹B at B#1", "wavenumber_cm⁻¹": 708, "shift_cm⁻¹": 1.6}, {"change": "¹³C in place of ¹²C at C#5", "wavenumber_cm⁻¹": 692, "shift_cm⁻¹": -14.7}], "by_method_cm⁻¹": {"r²SCAN": 706, "HSE06": 717, "PBEsol": 702, "RPBE": 706}, "methods'_range_as_%_of_their_mean": 2.0}, {"r²SCAN_wavenumber_cm⁻¹": 702, "degeneracy": 1, "lies": "in the gap between the host's phonon bands, from 644 to 743 cm⁻¹", "motion": "It's mostly a motion of other atoms, with under a tenth of its kinetic energy on C#2 and B#1.", "shares_of_its_kinetic_energy": {"C#4": 0.3, "C#6": 0.16, "C#7": 0.07, "C#8": 0.05, "C#11": 0.05, "B#1": 0.04, "C#5": 0.03}, "moves_for_a_longest_of_1": {"B#1": "-0.29 -0.11 -0.19", "C#2": "-0.15 0.02 -0.17", "C#3": "-0.13 0.03 -0.17", "C#4": "-0.53 0.73 0.43", "C#5": "0.11 -0.17 -0.26", "C#6": "0.21 -0.60 -0.34", "C#7": "0.07 -0.07 0.48", "C#8": "0.39 -0.02 0.10", "C#9": "-0.07 0.04 -0.11", "C#11": "0.13 0.28 -0.24"}, "changes_of_bonds_with_those_moves": {"C#2–C#7": 0.45, "C#2–C#8": -0.49, "B#1–C#4": 0.53, "B#1–C#5": -0.19, "B#1–C#6": -0.37}, "isotopes_in_r²SCAN": [{"change": "¹⁰B in place of ¹¹B at B#1", "wavenumber_cm⁻¹": 703, "shift_cm⁻¹": 1.3}], "by_method_cm⁻¹": {"r²SCAN": 702, "HSE06": 714, "PBEsol": 699, "RPBE": 703}, "methods'_range_as_%_of_their_mean": 2.2}, {"r²SCAN_wavenumber_cm⁻¹": 699, "degeneracy": 1, "lies": "in the gap between the host's phonon bands, from 644 to 743 cm⁻¹", "motion": "It's mostly a motion of other atoms, with under a tenth of its kinetic energy on C#2 and B#1.", "shares_of_its_kinetic_energy": {"C#7": 0.31, "C#8": 0.13, "C#9": 0.08, "C#2": 0.05, "C#5": 0.04, "C#4": 0.04, "C#6": 0.04, "C#11": 0.02}, "moves_for_a_longest_of_1": {"B#1": "0.06 0.22 -0.03", "C#2": "-0.22 -0.32 0.01", "C#3": "-0.13 -0.05 -0.01", "C#4": "0.12 -0.09 -0.34", "C#5": "-0.16 0.26 0.23", "C#6": "0.33 -0.11 -0.09", "C#7": "0.52 0.48 0.71", "C#8": "-0.43 0.24 -0.42", "C#9": "0.21 -0.38 -0.24", "C#10": "0.15 0.12 0.00", "C#11": "0.06 0.06 -0.25"}, "changes_of_bonds_with_those_moves": {"C#2–C#3": -0.23, "C#2–C#7": 1.29, "C#2–C#8": 0.69, "C#2–C#9": 0.43, "B#1–C#4": -0.25, "B#1–C#5": 0.2, "B#1–C#6": -0.24}, "isotopes_in_r²SCAN": [{"change": "¹³C in place of ¹²C at C#2", "wavenumber_cm⁻¹": 698, "shift_cm⁻¹": -1.3}, {"change": "¹³C in place of ¹²C at C#7", "wavenumber_cm⁻¹": 691, "shift_cm⁻¹": -7.6}]}, {"r²SCAN_wavenumber_cm⁻¹": 681, "degeneracy": 1, "lies": "in the gap between the host's phonon bands, from 644 to 743 cm⁻¹", "shares_of_its_kinetic_energy": {"C#8": 0.36, "C#7": 0.18, "C#2": 0.14, "C#6": 0.04, "C#4": 0.03, "C#9": 0.02}, "moves_for_a_longest_of_1": {"B#1": "-0.12 0.03 -0.12", "C#2": "0.40 -0.04 0.48", "C#3": "0.09 0.01 0.10", "C#4": "-0.18 0.21 0.09", "C#5": "-0.05 0.01 -0.03", "C#6": "0.14 -0.23 -0.19", "C#7": "-0.31 -0.59 -0.26", "C#8": "-0.47 0.74 -0.48", "C#9": "0.22 -0.12 0.04", "C#11": "-0.02 -0.02 0.11"}, "changes_of_bonds_with_those_moves": {"C#2–C#7": -1.15, "C#2–C#8": 1.5, "C#2–C#9": 0.2, "B#1–C#4": 0.15, "B#1–C#6": -0.2}, "isotopes_in_r²SCAN": [{"change": "¹³C in place of ¹²C at C#2", "wavenumber_cm⁻¹": 678, "shift_cm⁻¹": -3.7}]}, {"r²SCAN_wavenumber_cm⁻¹": 662, "degeneracy": 1, "lies": "in the gap between the host's phonon bands, from 644 to 743 cm⁻¹", "motion": "It's mostly a motion of other atoms, with under a tenth of its kinetic energy on C#2 and B#1.", "shares_of_its_kinetic_energy": {"C#9": 0.56, "C#2": 0.07, "C#8": 0.06, "C#7": 0.03}, "moves_for_a_longest_of_1": {"B#1": "-0.05 0.02 0.07", "C#2": "-0.15 0.28 0.14", "C#3": "0.02 0.18 -0.03", "C#7": "-0.13 -0.10 -0.16", "C#8": "0.20 -0.16 0.18", "C#9": "0.56 -0.60 -0.56"}, "changes_of_bonds_with_those_moves": {"C#2–C#3": -0.12, "C#2–C#7": -0.38, "C#2–C#8": -0.49, "C#2–C#9": 1.33}, "isotopes_in_r²SCAN": [{"change": "¹³C in place of ¹²C at C#2", "wavenumber_cm⁻¹": 661, "shift_cm⁻¹": -1.4}, {"change": "¹³C in place of ¹²C at C#9", "no_value": "It then mixes with other modes, or no longer counts as local."}]}], "light_atoms_in_r²SCAN": [{"atom": "C#2", "neighbours_Å": {"C#3": 1.578, "C#7": 1.679, "C#8": 1.683, "C#9": 1.694}, "principal_axes": [{"axis": "-0.49 -0.75 0.45", "force_constant_eV/Å²": 25.8, "own_wavenumber_cm⁻¹": 765, "quartiles_cm⁻¹": [610, 830, 940]}, {"axis": "0.68 -0.01 0.73", "force_constant_eV/Å²": 21.0, "own_wavenumber_cm⁻¹": 689, "quartiles_cm⁻¹": [620, 620, 810]}, {"axis": "0.54 -0.67 -0.52", "force_constant_eV/Å²": 17.1, "own_wavenumber_cm⁻¹": 623, "quartiles_cm⁻¹": [530, 630, 660]}]}, {"atom": "B#1", "neighbours_Å": {"C#4": 1.647, "C#5": 1.649, "C#6": 1.65}, "principal_axes": [{"axis": "0.69 0.72 0.04", "force_constant_eV/Å²": 22.2, "own_wavenumber_cm⁻¹": 741, "quartiles_cm⁻¹": [580, 710, 940]}, {"axis": "-0.41 0.44 -0.80", "force_constant_eV/Å²": 21.9, "own_wavenumber_cm⁻¹": 735, "quartiles_cm⁻¹": [550, 710, 910]}, {"axis": "0.59 -0.54 -0.60", "force_constant_eV/Å²": 11.4, "own_wavenumber_cm⁻¹": 531, "quartiles_cm⁻¹": [400, 530, 570]}]}], "bonds_by_method_Å": {"C#2–C#3": {"r²SCAN": 1.578, "HSE06": 1.576, "PBEsol": 1.578, "RPBE": 1.583}, "mean from B#1 to C#4, C#5 and C#6": {"r²SCAN": 1.649, "HSE06": 1.645, "PBEsol": 1.651, "RPBE": 1.651}}, "host_crystal": {"primitive_cell_Å": ["2.1783 -2.1783 0.0000", "-2.1783 0.0000 -2.1783", "2.1783 2.1783 0.0000"], "supercell_matrices": {"90 sites": [[1, 2, 4], [-1, 3, 1], [-4, -3, -2]]}}, "run_times": ["r²SCAN relaxation, force constants and local modes, in VASP, in the small cell (90 atoms): 6,578 s on 16 vCPUs (Intel Xeon).", "HSE06 relaxation and displacements, in VASP, in the small cell (90 atoms): 2,273 s on 32 vCPUs (AMD EPYC).", "PBEsol relaxation and displacements, in VASP, in the small cell (90 atoms): 709 s on 16 vCPUs (Intel Xeon).", "RPBE relaxation and displacements, in VASP, in the small cell (90 atoms): 581 s on 16 vCPUs (AMD EPYC).", "r²SCAN single point at another spin, in VASP, in the small cell (90 atoms): 130 s on 16 vCPUs (AMD EPYC)."]}